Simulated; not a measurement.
{"formula": "Sr2Mo3As3", "space_group": "P-6m2", "property": "Bader charges", "method": {"name": "r²SCAN, with Bader's analysis of the density", "program": "our DFT code", "known_error": "In our tests on over 100 crystals, our DFT code's and VASP's mean charges of an element differed by 0.01 e in the median, and by about 0.3 e at most, in perchlorates, where our DFT code's match a calculation with all the electrons."}, "notes": ["Sites are numbered by element in the order of the structure's list, and are given only where an element's atoms differ by 0.05 e or more.", "A Bader charge is not an oxidation state: in a salt it's usually smaller, and in an alloy it also counts how the atoms share the space.", "Our own script averages the atoms' charges, and gives any maximum of the density on a bond between two like atoms of a non-metal or metalloid to those atoms.", "Electrons between the atoms, as in an electride, count as an atom's unless the density has a maximum there."], "structure": {"cell": {"a": 9.675, "c": 4.468}, "sites": [["Sr", "1a", 0, 0, 0], ["Sr", "3k", 0.2026, 0.7974, 0.5], ["Mo", "3j", 0.7593, 0.2407, 0], ["Mo", "3k", 0.5755, 0.4245, 0.5], ["As", "3j", 0.4802, 0.5198, 0], ["As", "3k", 0.8536, 0.1464, 0.5]], "relaxed_in": "r²SCAN", "starting_structure": "a guess, made by putting other elements into another crystal's structure, and relaxing or resizing it with learned potentials"}, "values": {"mean_charges_e": {"Sr": 1.39, "Mo": 0.48, "As": -1.4}, "charges_of_unlike_sites_e": {"Sr1": 1.45, "Sr2": 1.37, "Mo1": 0.51, "Mo2": 0.45}, "mean_basin_volumes_Å3": {"Sr": 20.8, "Mo": 15.1, "As": 31.4}}, "ground_state": {"method": "r²SCAN", "program": "our DFT code", "energy_above_hull_meV_per_atom": 0, "magnetic_order": "none"}, "run_times": {"this_property": ["Our DFT code, r²SCAN single point with Bader charges (16 atoms, 275 k-points): 1.9 min on 4 vCPUs (Intel Xeon)."]}}